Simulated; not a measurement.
{"reaction": "WF6 + Zn(C2H5)2 → W(C2H5)F5 + Zn(C2H5)F", "what": "Exchange of ligands in the gas: F on W changes places with C2H5 on the Zn of Zn(C2H5)2.", "about": "One reaction of two uncharged molecules in the gas. The first is a precursor for atomic layer or chemical vapour deposition, a fragment of one or the product of its earlier exchanges, and the other a co-reactant, etchant, by-product or radical that it may meet. Such reactions run where doses overlap, and are only analogues of those on a surface. The reaction was listed by rule, so the same pair may react faster in another way, and its molecules may never have been made. Each is taken as a monomer, though some, such as BH3 and many of Al's, dimerise. Formulas show which atoms are joined, and no multiple bonds.", "method": {"program": "PySCF 2.15.1, in Gaussian basis sets with density fitting. Elements beyond Kr have scalar-relativistic core potentials, and lighter ones no relativity.", "search": "The learned potential OrbMol-v2 searched each molecule's shapes, conformers and spins. It sought the path from random guesses with the bonds half made, and by drawing the free molecules together, and followed each saddle down on both sides. Isomers of one complex are taken to interconvert freely.", "structures": "The lowest few forms of each molecule and the lowest path's saddles were relaxed in ωB97X-D3(BJ), in def2-TZVP with def2-SVP on C and H. So were that path's intermediates, and the reactants' complex and the deepest one where the potential binds them by over 34 kJ/mol, in one whole spin. That functional also gave the harmonic vibrations (by finite differences), the dipoles, the Mayer bond orders and the Hirshfeld charges, whose free atoms are spherical, spin-restricted Hartree–Fock ones.", "energies": "Single points on those structures in def2-TZVPD, with no counterpoise correction. ωB97M-V is the main method, and each molecule has the spin that is lowest in it. Open shells are unrestricted, and so is a singlet saddle, pair's complex or molecule with a partly filled d shell, where ωB97X-D3(BJ) finds that lower. Those states were tested for stability only in that functional, from which the others start. The d⁰ molecules of Cr, Ru and Os were tested too, unless a doubt says otherwise, but are taken as open shells only where all four functionals prefer that by 8 kJ/mol or more, since exact exchange favours it. Other singlet molecules are restricted and untested. r²SCAN has no exact exchange, and usually puts barriers too low. Spin–orbit coupling is left out, but for the levels of free O, OH and halogen atoms, which are from separate first-order PBE0 runs in our DFT code.", "CCSD(T)": "On restricted Hartree–Fock orbitals with a frozen core, in def2-TZVPP, plus MP2's change on going to def2-QZVPP. It isn't extrapolated to a complete basis. Transition metals' outer s and p shells, and the d shells of Ga to Br and In to I, are correlated in these valence bases with no counterpoise correction, which overbinds their saddles and complexes (by up to 26 kJ/mol, or 39%, in a few tests in MP2).", "thermal_terms": "Ideal gases at 1 bar, of rigid rotors with unscaled harmonic vibrations, each in one conformer. The entropy of modes under about 100 cm⁻¹ is damped by Grimme's formula. All the methods share these terms.", "rates": "Transition-state theory from the free reactants over each saddle, with Eckart's tunnelling. That is in series with their meeting, as hard spheres 5 Å across, and with the products' parting, by detailed balance with such a meeting (or for a single product, with its falling apart at kT/h). They're forward rates, in the limit of high pressure, with any complex in a steady state. An error of 10 kJ/mol changes one eightfold at 300 °C. The shared entropies' error can be tenfold too, and isn't in the spread."}, "known_errors": ["Against measurements on small molecules, ωB97M-V missed three of our five marks. Its reaction enthalpies are off by 7 kJ/mol on average (8%) in 27 cases with no transition metal, which passed, and by 20 (24%) in 14 with one, which missed. Its 16 rates of abstraction are off threefold on average, which passed. Its 12 other rates are off twentyfold, and their changes between like cases by 106%, which missed. The worst are its only two of transition metals: Ti(NMe2)4 with NH3 is ten million times too slow, for no known reason, and Fe(CO)4 with H2, which changes spin, 20,000 times too fast. Its 20 activation energies are off by 7 kJ/mol (42%), which missed. In that order CCSD(T), which lacks that Ti case, is off by 6%, 16%, elevenfold, eightfold and 21%. Four more cases have no calculated rate. Nearly all the rates are of silanes and germanes, and none is of Mo, W, Ru, Rh or Ir, nor of an exchange between centres, a silylation, an addition to an oxo or a transfer of O.", "In 47 random cases with a rate, most of them small, a separate search from other random starts gave one over ten times higher in 1 (2%), by 300,000 times, and over ten times lower in 2.", "DFT refines only the potential's lowest saddle for a stage, unless that fails. "], "molecules": {"WF6": {"spin": "singlet", "reacting_bonds": ["W–F 1.84 Å, order 1.09"], "charges_e": ["W +0.99"], "dipole_D": 0.0, "symmetry_number": 24}, "Zn(C2H5)2": {"spin": "singlet", "reacting_bonds": ["Zn–C 1.96 Å, order 0.97"], "charges_e": ["Zn +0.48"], "dipole_D": 0.13, "symmetry_number": 2}, "W(C2H5)F5": {"spin": "singlet", "reacting_bonds": ["W–C 2.11 Å, order 1.07"], "charges_e": ["W +0.92"], "dipole_D": 2.5, "symmetry_number": 1}, "Zn(C2H5)F": {"spin": "singlet", "reacting_bonds": ["Zn–F 1.76 Å, order 0.79"], "charges_e": ["Zn +0.56"], "dipole_D": 2.9, "symmetry_number": 1}}, "reaction_enthalpy_at_298_K_kJ_mol": {"ωB97M-V": 38.5, "PW6B95-D3(BJ)": 33.6, "PBE0-D3(BJ)": 38.3, "r²SCAN-D4": 45.3, "CCSD(T)": 39.9, "range": "11.7 kJ/mol, 30% of their mean size", "signs": "agree"}, "of_which_zero_point_kJ_mol": 1.1, "reaction_entropy_at_298_K_J_mol_K": 16.3, "ωB97M-V_reaction_free_energy_at_1_bar_kJ_mol": {"100 °C": 32.4, "200 °C": 30.8, "300 °C": 29.1, "400 °C": 27.4}, "paths": [{"whole_spin": "singlet", "tries": 176, "path": "The lowest found. A lower one may exist.", "stages": [{"imaginary_mode_cm-1": "103i", "enthalpy_over_the_free_reactants_at_298_K_kJ_mol": {"ωB97M-V": 58.3, "PW6B95-D3(BJ)": 48.1, "PBE0-D3(BJ)": 59.6, "r²SCAN-D4": 47.4, "range": "12.2 kJ/mol, 23% of their mean size", "signs": "agree"}, "of_which_zero_point_kJ_mol": 4.4, "entropy_at_298_K_J_mol_K": -169.3, "parting": ["W–F 1.89 Å, order 0.91", "Zn–C 2.00 Å, order 0.77"], "forming": ["W–C 2.91 Å, order 0.28", "Zn–F 2.48 Å, order 0.06"], "charge_on_the_first_reactants_atoms_e": -0.08, "structure_Å": "W 0.00 0.00 0.00; F 0.75 0.14 1.70; F -0.48 1.81 0.27; F -0.28 -1.80 0.32; F -1.79 -0.10 0.44; F -0.47 0.14 -1.76; F 1.57 -0.76 -0.61; Zn 1.82 2.30 1.07; C 2.05 1.86 -0.86; H 1.93 2.94 -1.10; H 1.37 1.42 -1.60; C 3.49 1.40 -1.15; H 4.23 1.98 -0.56; H 3.63 0.34 -0.89; H 3.76 1.52 -2.21; C 1.94 3.16 2.82; H 1.83 4.25 2.67; H 2.96 3.02 3.22; C 0.90 2.66 3.83; H -0.13 2.79 3.46; H 0.97 3.19 4.79; H 1.02 1.58 4.04"}], "lowest_complexes_found": [{"what": "the products' complex", "enthalpy_over_the_free_reactants_at_298_K_kJ_mol": {"ωB97M-V": -64.0, "PW6B95-D3(BJ)": -70.2, "PBE0-D3(BJ)": -49.3, "r²SCAN-D4": -55.3, "range": "20.9 kJ/mol, 35% of their mean size", "signs": "agree"}, "entropy_at_298_K_J_mol_K": -165.5, "parting": ["W–F 2.02 Å, order 0.57", "Zn–C 4.60 Å, order 0.00"], "forming": ["W–C 2.14 Å, order 1.03", "Zn–F 2.04 Å, order 0.30"], "other_bonds_between_the_two": ["F–Zn 2.05 Å, order 0.30", "F–Zn 2.26 Å, order 0.17"], "charge_on_the_first_reactants_atoms_e": -0.32}]}], "rates": {"°C": [100, 200, 300, 400], "log10_rate_constant_cm3_per_molecule_and_s": {"ωB97M-V": [-23.5, -21.7, -20.5, -19.7], "PW6B95-D3(BJ)": [-22.1, -20.6, -19.6, -18.9], "PBE0-D3(BJ)": [-23.7, -21.9, -20.6, -19.8], "r²SCAN-D4": [-22.0, -20.5, -19.5, -18.8], "range": [1.7, 1.4, 1.1, 1.0]}, "ωB97M-V_log10_chance_per_collision": [-13.9, -12.2, -11.0, -10.2], "ωB97M-V_limited_at_300_°C_by": "a saddle", "ωB97M-V_tunnelling_factor_at_the_highest_saddle": [1.0, 1.0, 1.0, 1.0]}, "run_times": ["search over shapes, conformers and spins, with the learned potential OrbMol-v2, 4 runs (7 to 15 atoms): 17 to 46 s each on 4 vCPUs (AMD EPYC, Intel Xeon).", "ωB97X-D3(BJ) relaxations and vibrations, and single points in four functionals, in PySCF, 3 runs (7 to 15 atoms): 278 to 636 s each on 8 vCPUs (AMD EPYC).", "ωB97X-D3(BJ) relaxations and vibrations, and single points in four functionals, in PySCF (9 atoms): 162 s on 4 vCPUs (AMD EPYC).", "search for a reaction's path, with the learned potential OrbMol-v2, 2 runs (22 atoms): 393 to 705 s each on 16 vCPUs (Intel Xeon).", "ωB97X-D3(BJ) saddle search and vibrations, and single points in four functionals, in PySCF (22 atoms): 2,593 s on 16 vCPUs (AMD EPYC).", "ωB97X-D3(BJ) relaxation of a complex, its vibrations, and single points in four functionals, in PySCF (22 atoms): 3,842 s on 16 vCPUs (Intel Xeon).", "CCSD(T) in a triple-zeta basis, and MP2 in that and a quadruple-zeta one, in PySCF, 2 runs (7 to 15 atoms): 630 to 1,568 s each on 16 vCPUs (AMD EPYC).", "CCSD(T) in a triple-zeta basis, and MP2 in that and a quadruple-zeta one, in PySCF (13 atoms): 3,479 s on 32 vCPUs (AMD EPYC).", "CCSD(T) in a triple-zeta basis, and MP2 in that and a quadruple-zeta one, in PySCF (9 atoms): 430 s on 8 vCPUs (AMD EPYC)."]}